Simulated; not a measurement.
{"series": "Re clusters on monolayer MoS₂", "what_changes": "the number of atoms", "about": "These values are gathered from the members' own records, and the series may have further members that aren't given here. A pair of members is compared in the methods that have both. The methods disagree on it if two put it in opposite orders, each by more than any stated margin, and it's otherwise too close to tell if one is within that margin. Signs are counted likewise. A percentage is null where the mean size is within the margin. Agreement between methods doesn't show that they're right.", "quantities": [{"quantity": "heaped less flat, for the whole cluster (positive if flat is lower), in eV", "methods_and_checks": ["Slab DFT in our DFT code, on the lowest flat and heaped clusters that a search with learned potentials and DFT found. Each semilocal method relaxed those, and any hybrid's or VASP's values are single points. A positive binding is a gain. One that breaks or much stretches a bond of the slab counts as reacted, and is used only where no other was found, or where most clusters react. A cluster is heaped if an atom sits on top of others, or stands over 1.2 Å above one and clearly further from the slab, so an upright one counts. Any other is called flat, and can be tilted, puckered or even three-dimensional. Either may be a saddle. This method missed our own marks against measurements. In r²SCAN+rVV10, dimers' binding on metals had a median error of 47% (0.09 eV; always guessing the measured median gives 34%), too strong in 6 of 14, with the right sign in 10 of 11 changes over 0.1 eV. Lone atoms' binding, nearly all on metals, had a median error of 26% (0.53 eV; always guessing the measured median gives 15%), too strong in 21 of 26, with the right sign in 48 of 62 changes over 0.1 eV. Whether the flat cluster of six is the lower gave the observed wetting in 50 of 59 pairs, and wrongly said 'wets' in 9 and 'does not wet' in 0, while guessing that metals alone are wetted gets 50. No nitride, silica or passivated face was among these. The search can miss a form's lowest cluster, and the slab, its mesh or a sheet's cell can be too small. A search of twice the effort from another seed, on 25 random pairs whose surface mostly stays intact, ended over 0.1 eV lower for 8 of 129 structures and as much higher for 1 (by at most 1.2 eV, or 11% of that one's binding against free atoms). It found 6 forms that the first hadn't, and missed 3. With a denser mesh (and a metal one layer thicker) or a wider sheet, the binding per atom of 12 clusters of four against free atoms moved by at most 0.09 eV (2%). Heaped less flat moved by at most 0.11 eV (10% of its mean size), but for one case whose new search missed the lowest heap, by 2.0 eV."], "members": [{"member": "3 atoms", "note": "A reacted structure lies 1.5 eV lower in r²SCAN+rVV10. Its own record lists doubts.", "r²SCAN+rVV10": -0.93, "PBEsol": -0.98, "rev-vdW-DF2": -0.94}, {"member": "4 atoms", "note": "A reacted structure lies 0.9 eV lower in r²SCAN+rVV10. Its own record lists doubts.", "r²SCAN+rVV10": -1.6, "PBEsol": -1.67, "rev-vdW-DF2": -1.49, "HSE06+D3(BJ)": -1.58, "r²SCAN+rVV10 in VASP": -1.58}, {"member": "5 atoms", "note": "Its own record lists doubts.", "r²SCAN+rVV10": -2.45, "PBEsol": -2.88, "rev-vdW-DF2": -2.3}, {"member": "6 atoms", "note": "Its own record lists doubts.", "r²SCAN+rVV10": -2.88, "PBEsol": -3.1, "rev-vdW-DF2": -2.56, "HSE06+D3(BJ)": -2.37}], "agreement": {"margin": 0.05, "all methods": {"on_each_member's_sign": {"agree": 4, "disagree": 0}, "on_each_pair's_order": {"agree": 6, "disagree": 0}}, "PBEsol against r²SCAN+rVV10": {"on_each_member's_sign": {"agree": 4, "disagree": 0}, "on_each_pair's_order": {"agree": 6, "disagree": 0}, "mean_difference": -0.192, "mean_absolute_difference_as_percent_of_the_mean_size": 9.8, "mean_absolute_difference_in_changes_between_members_as_percent_of_their_mean_size": 19.3}, "rev-vdW-DF2 against r²SCAN+rVV10": {"on_each_member's_sign": {"agree": 4, "disagree": 0}, "on_each_pair's_order": {"agree": 6, "disagree": 0}, "mean_difference": 0.143, "mean_absolute_difference_as_percent_of_the_mean_size": 7.5, "mean_absolute_difference_in_changes_between_members_as_percent_of_their_mean_size": 15.4}, "HSE06+D3(BJ) against r²SCAN+rVV10": {"on_each_member's_sign": {"agree": 2, "disagree": 0}, "on_each_pair's_order": {"agree": 1, "disagree": 0}, "mean_difference": 0.265, "mean_absolute_difference_as_percent_of_the_mean_size": 11.8, "mean_absolute_difference_in_changes_between_members_as_percent_of_their_mean_size": 38.3}}}, {"quantity": "energy per atom over the bulk metal, in eV", "methods_and_checks": ["Slab DFT in our DFT code, on the lowest flat and heaped clusters that a search with learned potentials and DFT found. Each semilocal method relaxed those, and any hybrid's or VASP's values are single points. A positive binding is a gain. One that breaks or much stretches a bond of the slab counts as reacted, and is used only where no other was found, or where most clusters react. A cluster is heaped if an atom sits on top of others, or stands over 1.2 Å above one and clearly further from the slab, so an upright one counts. Any other is called flat, and can be tilted, puckered or even three-dimensional. Either may be a saddle. This method missed our own marks against measurements. In r²SCAN+rVV10, dimers' binding on metals had a median error of 47% (0.09 eV; always guessing the measured median gives 34%), too strong in 6 of 14, with the right sign in 10 of 11 changes over 0.1 eV. Lone atoms' binding, nearly all on metals, had a median error of 26% (0.53 eV; always guessing the measured median gives 15%), too strong in 21 of 26, with the right sign in 48 of 62 changes over 0.1 eV. Whether the flat cluster of six is the lower gave the observed wetting in 50 of 59 pairs, and wrongly said 'wets' in 9 and 'does not wet' in 0, while guessing that metals alone are wetted gets 50. No nitride, silica or passivated face was among these. The search can miss a form's lowest cluster, and the slab, its mesh or a sheet's cell can be too small. A search of twice the effort from another seed, on 25 random pairs whose surface mostly stays intact, ended over 0.1 eV lower for 8 of 129 structures and as much higher for 1 (by at most 1.2 eV, or 11% of that one's binding against free atoms). It found 6 forms that the first hadn't, and missed 3. With a denser mesh (and a metal one layer thicker) or a wider sheet, the binding per atom of 12 clusters of four against free atoms moved by at most 0.09 eV (2%). Heaped less flat moved by at most 0.11 eV (10% of its mean size), but for one case whose new search missed the lowest heap, by 2.0 eV."], "members": [{"member": "3 atoms", "note": "A reacted structure lies 1.5 eV lower in r²SCAN+rVV10. Its own record lists doubts.", "r²SCAN+rVV10": 4.12, "PBEsol": 4.01, "rev-vdW-DF2": 3.89}, {"member": "4 atoms", "note": "A reacted structure lies 0.9 eV lower in r²SCAN+rVV10. Its own record lists doubts.", "r²SCAN+rVV10": 3.57, "PBEsol": 3.41, "rev-vdW-DF2": 3.38}, {"member": "5 atoms", "note": "Its own record lists doubts.", "r²SCAN+rVV10": 3.41, "PBEsol": 3.27, "rev-vdW-DF2": 3.2}, {"member": "6 atoms", "note": "Its own record lists doubts.", "r²SCAN+rVV10": 3.14, "PBEsol": 3.08, "rev-vdW-DF2": 2.99}], "agreement": {"margin": 0.04, "all methods": {"on_each_member's_sign": {"agree": 4, "disagree": 0}, "on_each_pair's_order": {"agree": 6, "disagree": 0}}, "PBEsol against r²SCAN+rVV10": {"on_each_member's_sign": {"agree": 4, "disagree": 0}, "on_each_pair's_order": {"agree": 6, "disagree": 0}, "mean_difference": -0.118, "mean_absolute_difference_as_percent_of_the_mean_size": 3.3, "mean_absolute_difference_in_changes_between_members_as_percent_of_their_mean_size": 10.6}, "rev-vdW-DF2 against r²SCAN+rVV10": {"on_each_member's_sign": {"agree": 4, "disagree": 0}, "on_each_pair's_order": {"agree": 6, "disagree": 0}, "mean_difference": -0.195, "mean_absolute_difference_as_percent_of_the_mean_size": 5.5, "mean_absolute_difference_in_changes_between_members_as_percent_of_their_mean_size": 8.4}}}, {"quantity": "binding of the last atom, against a lone adatom, in eV", "methods_and_checks": ["Slab DFT in our DFT code, on the lowest flat and heaped clusters that a search with learned potentials and DFT found. Each semilocal method relaxed those, and any hybrid's or VASP's values are single points. A positive binding is a gain. One that breaks or much stretches a bond of the slab counts as reacted, and is used only where no other was found, or where most clusters react. A cluster is heaped if an atom sits on top of others, or stands over 1.2 Å above one and clearly further from the slab, so an upright one counts. Any other is called flat, and can be tilted, puckered or even three-dimensional. Either may be a saddle. This method missed our own marks against measurements. In r²SCAN+rVV10, dimers' binding on metals had a median error of 47% (0.09 eV; always guessing the measured median gives 34%), too strong in 6 of 14, with the right sign in 10 of 11 changes over 0.1 eV. Lone atoms' binding, nearly all on metals, had a median error of 26% (0.53 eV; always guessing the measured median gives 15%), too strong in 21 of 26, with the right sign in 48 of 62 changes over 0.1 eV. Whether the flat cluster of six is the lower gave the observed wetting in 50 of 59 pairs, and wrongly said 'wets' in 9 and 'does not wet' in 0, while guessing that metals alone are wetted gets 50. No nitride, silica or passivated face was among these. The search can miss a form's lowest cluster, and the slab, its mesh or a sheet's cell can be too small. A search of twice the effort from another seed, on 25 random pairs whose surface mostly stays intact, ended over 0.1 eV lower for 8 of 129 structures and as much higher for 1 (by at most 1.2 eV, or 11% of that one's binding against free atoms). It found 6 forms that the first hadn't, and missed 3. With a denser mesh (and a metal one layer thicker) or a wider sheet, the binding per atom of 12 clusters of four against free atoms moved by at most 0.09 eV (2%). Heaped less flat moved by at most 0.11 eV (10% of its mean size), but for one case whose new search missed the lowest heap, by 2.0 eV."], "members": [{"member": "4 atoms", "note": "A reacted structure lies 0.9 eV lower in r²SCAN+rVV10. Its own record lists doubts.", "r²SCAN+rVV10": 4.37, "PBEsol": 4.66, "rev-vdW-DF2": 4.39}, {"member": "5 atoms", "note": "Its own record lists doubts.", "r²SCAN+rVV10": 3.5, "PBEsol": 3.6, "rev-vdW-DF2": 3.75}, {"member": "6 atoms", "note": "Its own record lists doubts.", "r²SCAN+rVV10": 4.49, "PBEsol": 4.16, "rev-vdW-DF2": 4.23}], "agreement": {"margin": 0.05, "all methods": {"on_each_member's_sign": {"agree": 3, "disagree": 0}, "on_each_pair's_order": {"agree": 2, "disagree": 1}}, "PBEsol against r²SCAN+rVV10": {"on_each_member's_sign": {"agree": 3, "disagree": 0}, "on_each_pair's_order": {"agree": 2, "disagree": 1}, "mean_difference": 0.02, "mean_absolute_difference_as_percent_of_the_mean_size": 5.8, "mean_absolute_difference_in_changes_between_members_as_percent_of_their_mean_size": 62.6}, "rev-vdW-DF2 against r²SCAN+rVV10": {"on_each_member's_sign": {"agree": 3, "disagree": 0}, "on_each_pair's_order": {"agree": 2, "disagree": 1}, "mean_difference": 0.00333, "mean_absolute_difference_as_percent_of_the_mean_size": 4.3, "mean_absolute_difference_in_changes_between_members_as_percent_of_their_mean_size": 51.5}}}]}